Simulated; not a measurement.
{"material": "I4₁/amd Mo₂N(100) on P6₃/mmc Li₃P(10-10)", "family": "metals on semiconductors and insulators", "design": {"substrate": "Li3P", "film": "Mo2N", "fit": 1}, "method": "One abrupt interface between two stoichiometric slabs in vacuum, at 0 K, with the film strained to the substrate. Indices are on the axes of each space group's standard setting. Each crystal was relaxed beforehand in r²SCAN+rVV10 in VASP. The learned potential PET-MAD ranked its faces and endings, and with D3 chose the arrangement, and but for magnetic metals and some other magnets set the film's thinning and inner displacements and each slab's far face, which DFT holds as they are. r²SCAN+rVV10 in our DFT code (PAW, 480 eV, dipole correction) relaxed up to 6 Å on each side of the interface, and the same atoms of each slab alone, for up to three pairs of endings. The values are those of the pair with the highest work of separation less the cost of its two cuts, which is the potential's less what the bare slabs gain in DFT. Band edges are those of the unstrained bulk crystals in HSE06, plus any spin–orbit shift from r²SCAN in VASP, lined up by the atoms' potentials in each slab's middle, and followed to the interface along any field there.", "check_against_measurements": {"summary": "The barriers were compared with published measurements on 249 pairs, whatever face was measured and with a pair's two barriers related by its measured gap, and were 0.45 eV off for electrons and 0.53 for holes (root mean square), with the largest misses on wide gaps. Their differences between two substrates under one metal beat predicting none, though for electrons only narrowly without the gaps of over 5 eV, but those between two metals on one substrate didn't: they were 0.44 eV off against 0.38, though 70% of those measured at 0.2 eV or more had the right sign. The works were compared with those of 62 pairs, mostly from liquid drops on ceramics or glass and then raised by 28% (the median by which the solid metals' calculated surface energies exceed their liquids' measured surface tensions), and were 0.76 J/m² too high on average, most of all on nitrides, SiC and diamond, and their differences were worse than predicting none (1.04 against 0.54 J/m²). The dipole is unchecked. Where two metals' barriers were calculated to differ by 0.65 eV or more, the measured difference was typically a third of that, so a ranking of metals is the calculation's, and may not hold in real contacts. The 25 electron barriers that were calculated at 0.6 eV or less, with 1.5 eV or more for holes, were 0.5 eV too low on average. About a fifth of the library was added after this comparison: most of its magnets, ordered alloys and semimetals, every crystal of over 24 atoms, and those with Pr, Nd or a noble gas. Eleven electron barriers with those metals, seven of them Cr's, were then 0.77 eV off, or 0.43 without Cr on BN, which was 2.2 eV too low. Three more were stopped unfinished.", "properties": {"electron barrier": {"bar": "missed, with an error in a change of substrate of 0.63 eV, against a bar of 0.40 and 1.31 for predicting no change", "least_change_taken_as_resolved": "0.65 eV"}, "hole barrier": {"bar": "missed, with an error in a change of substrate of 0.80 eV, against a bar of 0.40 and 1.71 for predicting no change", "least_change_taken_as_resolved": "0.8 eV"}}, "failed": {"a barrier's change between two metals on one substrate": "an error of 0.44 eV, against a bar of 0.40 and 0.38 for predicting no change", "work of separation": "an error in a change of 1.04 J/m², against a bar of 0.45 and 0.54 for predicting no change"}}, "known_limit": "Against measurements of liquid metals on crystals with a gap, this method's works of separation did worse than predicting no change. They are those of ideal, clean faces, and can be many times the measured ones, above all on diamond, SiC and nitrides.", "warnings": ["Nothing tests how far the two crystals would react in time, or whether this interface could be grown. Other faces, endings or oxygen contents can give very different values."], "caution": "Some of these results are doubtful; see the notes after them.", "substrate": {"formula": "Li3P", "space_group": "P6_3/mmc", "lattice_lengths_A": [4.221, 4.221, 7.534], "face": "(10-10)", "cells_in_the_ending": 1, "outer_planes_before_relaxing": "Li, Li₂P at 1.2 Å, Li₂P at 2.4 Å (the cut goes through a plane of Li₂, and leaves it partly filled, with Li)", "on_the_relaxed_bare_face": "each element's outermost atom lies at a depth of 0.0 Å for Li and 1.2 Å for P", "hse06_gap_eV": 1.28, "r2scan_rvv10_gap_without_spin_orbit_coupling_eV": 1.05, "spin_orbit_coupling_included": false, "bare_ionisation_energy_eV": 3.39, "bare_electron_affinity_eV": 2.1}, "film": {"formula": "Mo2N", "space_group": "I4_1/amd", "lattice_lengths_A": [4.255, 4.255, 7.913], "face": "(100)", "cells_in_the_ending": 1, "outer_planes_before_relaxing": "Mo₄N₂, Mo₄N₂ at 2.1 Å", "on_the_relaxed_bare_face": "each element's outermost atom lies at a depth of 0.0 Å for N and 0.3 Å for Mo", "note": "The lattice lengths are the unstrained crystal's, and the bare levels the strained film's.", "bare_work_function_eV": 4.18}, "fit": "1 cell of Mo₂N(100) on 1 of Li₃P(10-10), with [010] along [1-210], in 31.8 Å² and 92 atoms; the film is strained by −0.8% and −4.8% in the plane and +2.4% along its normal", "values": {"electron_barrier_eV": -0.27, "hole_barrier_eV": 1.56, "work_of_separation_J_per_m2": 1.35, "shortest_distance_across_A": 1.84, "interface_dipole_eV": 2.34}, "standard_errors": {"electron_barrier_eV": 0.27, "hole_barrier_eV": 0.27, "interface_dipole_eV": 0.27}, "definitions": {"electron_barrier_eV": "The substrate's conduction edge less the Fermi level.", "hole_barrier_eV": "The Fermi level less the substrate's valence edge.", "work_of_separation_J_per_m2": "The energy to part the interface into two relaxed slabs, with the film still strained.", "shortest_distance_across_A": "The shortest distance between an atom of the substrate and one of the film.", "interface_dipole_eV": "How far joining raises the film's levels against the substrate's, from where a common vacuum level puts them.", "standard_errors": "Rough allowances for tied endings, a field in a slab, charge in r²SCAN's bands or a semimetal's gap on the k-mesh. They aren't statistical, and leave out the method's own error."}, "search": ["the learned potential PET-MAD, with D3's dispersion, relaxed 32 placings, and has a work of separation of 1.67 J/m² for this one", "Li₃P ends, before relaxing and in one cell of its face, in Li, Li₂P at 1.2 Å, Li₂P at 2.4 Å (the cut goes through a plane of Li₂, and leaves it partly filled, with Li)", "Mo₂N ends, before relaxing and in one cell of its face, in Mo₄N₂, Mo₄N₂ at 2.1 Å"], "other_endings": [], "bonding": "shortest distance across 1.84 Å (N–Li, the film's atom first); contacts within 1.17 times their covalent radii and 0.7 Å of both atoms' shortest: N–Li 6.3 per nm² at 1.84–2.00 Å, Mo–P 12.6 per nm² at 2.54–2.93 Å, Mo–Li 12.6 per nm² at 2.87–3.13 Å", "structure": {"cell_A": [[4.221, 0.0, 0.0], [0.0, 7.534, 0.0], [0.0, 0.0, 51.2]], "symbols": "Li Li Li P Li Li P Li Li Li Li P Li Li P Li Li Li Li P Li Li P Li Li Li Li P Li Li P Li Li Li Li P Li Li P Li Li Li Li P Li Li P Li Li Li Li P Li Li P Li Mo Mo Mo Mo N N Mo Mo Mo Mo N N Mo Mo Mo Mo N N Mo Mo Mo Mo N N Mo Mo Mo Mo N N Mo Mo Mo Mo N N", "substrate_atoms": 56, "positions_from_the_learned_potential_A": [[2.12, 5.65, 6.8], [4.22, 3.2, 8.06], [0.0, 0.56, 8.06], [0.01, 5.65, 8.01], [2.11, 4.41, 9.2], [2.11, 6.89, 9.2], [2.11, 1.88, 9.07], [0.0, 5.65, 10.42], [0.0, 1.88, 10.37], [2.11, 3.13, 11.61], [2.11, 0.63, 11.61], [2.11, 5.65, 11.63], [0.0, 4.4, 12.82], [0.0, 6.9, 12.82], [0.0, 1.88, 12.82], [2.11, 5.65, 14.04], [2.11, 1.88, 14.04], [4.22, 3.13, 15.26], [4.22, 0.63, 15.26], [4.22, 5.65, 15.26], [2.11, 4.4, 16.48], [2.11, 6.9, 16.48], [2.11, 1.88, 16.48], [0.0, 5.65, 17.69], [0.0, 1.88, 17.69], [2.11, 3.13, 18.91], [2.11, 0.63, 18.91], [2.11, 5.65, 18.91], [0.0, 4.4, 20.13], [0.0, 6.9, 20.13], [0.0, 1.88, 20.13], [2.11, 5.65, 21.35], [2.11, 1.88, 21.35], [4.22, 3.13, 22.57], [4.22, 0.63, 22.57], [4.22, 5.65, 22.57], [2.11, 4.4, 23.79], [2.11, 6.9, 23.79], [2.11, 1.88, 23.79], [0.0, 5.65, 25.01], [0.0, 1.88, 25.01], [2.11, 3.13, 26.22], [2.11, 0.63, 26.22], [2.11, 5.65, 26.22], [4.22, 4.38, 27.43], [4.22, 6.89, 27.39], [0.0, 1.84, 27.46], [2.1, 6.01, 28.55], [2.11, 1.5, 28.7], [4.22, 2.69, 29.66], [4.2, 0.33, 30.97], [4.21, 5.56, 29.8], [2.1, 4.13, 30.05], [2.1, 6.22, 31.26], [2.1, 2.1, 31.51], [4.22, 4.06, 31.54], [2.1, 2.37, 44.09], [4.21, 0.37, 44.09], [4.21, 4.38, 43.94], [2.1, 5.9, 43.94], [4.21, 2.45, 44.4], [2.1, 0.29, 44.4], [4.21, 6.33, 41.92], [2.1, 3.95, 41.92], [2.1, 0.56, 42.09], [4.21, 2.19, 42.09], [2.1, 6.03, 41.91], [4.21, 4.25, 41.91], [2.1, 2.47, 39.77], [4.21, 0.28, 39.77], [4.21, 4.34, 39.78], [2.1, 5.95, 39.77], [4.21, 2.3, 39.9], [2.1, 0.45, 39.9], [4.21, 6.24, 37.68], [2.1, 4.02, 37.66], [2.1, 0.54, 37.7], [4.21, 2.18, 37.68], [2.1, 6.05, 37.57], [4.21, 4.21, 37.62], [2.1, 2.47, 35.55], [4.21, 0.23, 35.45], [4.21, 4.32, 35.42], [2.1, 5.94, 35.39], [4.21, 2.27, 35.46], [2.1, 0.44, 35.57], [4.21, 6.2, 33.41], [2.1, 3.88, 33.42], [2.1, 0.43, 33.48], [4.21, 1.98, 33.26], [2.1, 5.94, 33.18], [4.21, 4.08, 33.35]], "relaxed_positions_A": [[2.12, 5.65, 6.8], [4.22, 3.2, 8.06], [0.0, 0.56, 8.06], [0.01, 5.65, 8.01], [2.11, 4.41, 9.2], [2.11, 6.89, 9.2], [2.11, 1.88, 9.07], [0.0, 5.65, 10.42], [0.0, 1.88, 10.37], [2.11, 3.13, 11.61], [2.11, 0.63, 11.61], [2.11, 5.65, 11.63], [0.0, 4.4, 12.82], [0.0, 6.9, 12.82], [0.0, 1.88, 12.82], [2.11, 5.65, 14.04], [2.11, 1.88, 14.04], [4.22, 3.13, 15.26], [4.22, 0.63, 15.26], [4.22, 5.65, 15.26], [2.11, 4.4, 16.48], [2.11, 6.9, 16.48], [2.11, 1.88, 16.48], [0.0, 5.65, 17.69], [0.0, 1.88, 17.69], [2.11, 3.13, 18.91], [2.11, 0.63, 18.91], [2.11, 5.65, 18.91], [0.0, 4.4, 20.13], [0.0, 6.9, 20.13], [0.0, 1.88, 20.13], [2.11, 5.65, 21.35], [2.11, 1.88, 21.35], [4.22, 3.13, 22.57], [4.22, 0.63, 22.57], [4.22, 5.65, 22.57], [2.11, 4.4, 23.79], [2.11, 6.9, 23.79], [2.11, 1.88, 23.79], [0.0, 5.65, 25.01], [0.0, 1.88, 25.01], [2.11, 3.13, 26.22], [2.11, 0.63, 26.22], [2.11, 5.65, 26.22], [4.22, 4.37, 27.49], [4.22, 6.89, 27.42], [-0.0, 1.83, 27.44], [2.11, 5.99, 28.61], [2.11, 1.5, 28.78], [4.22, 2.68, 29.71], [4.22, 0.38, 31.15], [4.22, 5.54, 29.81], [2.11, 4.13, 30.15], [2.11, 6.18, 31.44], [2.11, 2.13, 31.48], [4.22, 4.03, 31.63], [2.11, 2.28, 44.27], [4.22, 0.28, 44.27], [4.22, 4.29, 44.12], [2.11, 5.8, 44.12], [4.22, 2.35, 44.58], [2.11, 0.2, 44.58], [4.22, 6.23, 42.1], [2.11, 3.86, 42.1], [2.11, 0.46, 42.27], [4.22, 2.09, 42.27], [2.11, 5.93, 42.09], [4.22, 4.16, 42.09], [2.11, 2.38, 39.95], [4.22, 0.19, 39.95], [4.22, 4.24, 39.96], [2.11, 5.85, 39.95], [4.22, 2.2, 40.08], [2.11, 0.36, 40.08], [4.22, 6.12, 37.85], [2.11, 3.94, 37.78], [2.11, 0.45, 37.83], [4.22, 2.09, 37.85], [2.11, 5.96, 37.8], [4.22, 4.1, 37.81], [2.11, 2.37, 35.67], [4.22, 0.14, 35.68], [4.22, 4.23, 35.55], [2.11, 5.84, 35.57], [4.22, 2.19, 35.63], [2.11, 0.34, 35.69], [4.22, 6.23, 33.58], [2.11, 3.86, 33.5], [2.11, 0.54, 33.46], [4.22, 2.02, 33.5], [2.11, 5.99, 33.43], [4.22, 4.12, 33.47]], "largest_force_eV_per_A": 0.06}, "notes_on_the_results": {"warnings": ["Li₃P's bare levels, and so the dipole, are those of its partly filled plane, and may be far from a real surface's. So may the line-up, where the crystals hardly bond.", "The Fermi level has reached r²SCAN's own conduction band, whose carriers hold it back, so the barriers are less sure. The edges are read just behind the relaxed atoms.", "A negative barrier's size isn't reliable, since the edges were corrected after the charge had settled, and the k-mesh misses the band's extremum. It means that there is little or no barrier, and that the other is about the gap.", "The joined cell has rearranged, moving an atom of Li in Li₃P by 2.2 Å, and another search could end elsewhere."]}, "run_times": ["structure search with the learned potential PET-MAD and D3 (92 atoms): 194 s on 16 vCPUs (AMD EPYC).", "r²SCAN+rVV10 potentials and edges of a bulk crystal in our DFT code (8 atoms): 4 s on 16 vCPUs (AMD EPYC).", "HSE06 band edges of a bulk crystal in our DFT code (8 atoms): 5 s on 16 vCPUs (AMD EPYC).", "r²SCAN+rVV10 relaxation of a slab in our DFT code, 3 runs (36 to 92 atoms): 40 to 234 s each on 16 vCPUs (AMD EPYC, Intel Xeon).", "r²SCAN+rVV10 single point of a slab in our DFT code, 3 runs (36 to 92 atoms): 39 to 167 s each on 16 vCPUs (Intel Xeon)."]}